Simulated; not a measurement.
{"material": "P-3m1 SbTe(0001) on Fm-3m HfO₂(111)", "family": "junctions of semiconductors and insulators", "design": {"substrate": "HfO2 Fm-3m", "film": "SbTe", "fit": 1}, "method": "Our DFT code. r²SCAN+rVV10 with PAW at 480 eV and a dipole correction, on two stoichiometric slabs that meet at one interface, in vacuum. A metal's slab is about 12 Å thick, and another's about 18 to 22 Å, or less in the densest crystals. The learned potential PET-MAD, with D3, thins the strained film, relaxes each slab's far face, and searches the placings of a few stored endings. It moves a magnetic metal, and some other magnets, only as a whole, and those thin as a usual metal does. For up to three pairs of endings, DFT then relaxes up to 6 Å on each side of the interface, with the rest of the film rigid, and the same atoms of each slab alone. The values are those of the pair with the highest work of separation less the cost of its two cuts, which is the potential's less what the bare slabs gain in DFT. Band edges are the unstrained bulk crystals' in HSE06, plus spin–orbit shifts from r²SCAN in VASP where an element is as heavy as Cu (in a magnet, only with Se, Br, Te or I). They are lined up by the atoms' potentials in each slab's middle, and followed to the interface along any field there. Where a metal's carriers enter r²SCAN's own bands, they are read just behind the relaxed atoms. The crystals were relaxed once beforehand in VASP's r²SCAN+rVV10, and PET-MAD ranked their faces.", "check_against_measurements": {"summary": "The valence offsets were compared with published measurements on 103 pairs, whatever face was measured, and the conduction offsets on 40, many of them derived from measured gaps. They were 0.91 and 0.93 eV off (root mean square). Half of the valence offsets were within 0.38 eV, but 19 missed by over 1 eV, and the worst by 3.9 eV. Sorted afterwards, those with a face that is said to be made neutral by a partly filled plane, or with a warning of a field, did no better than predicting no change, and those with a gap of over 6 eV were about 1.2 eV off. The work and the dipole are unchecked. About a fifth of the library was added after this comparison: most of its magnets, ordered alloys and semimetals, every crystal of over 24 atoms, and those with Pr, Nd or a noble gas.", "properties": {"valence offset": {"bar": "missed, with a mean error in a change of 0.92 eV, against a bar of 0.35 and 1.76 for predicting no change", "least_change_taken_as_resolved": "0.95 eV"}, "conduction offset": {"bar": "missed, with a mean error in a change of 0.70 eV, against a bar of 0.35 and 1.42 for predicting no change", "least_change_taken_as_resolved": "0.95 eV"}}}, "known_limit": "Our DFT code often warns that a k-mesh, which is shifted off Γ, lacks the crystal's symmetry. For 107 bulk crystals with that warning, the HSE06 gaps were within 0.1 eV of VASP's. Its effect on the slabs is untested.", "no_result": "The band edges of bulk SbTe couldn't be calculated, so no DFT was run on the interface. The electrons did not reach self-consistency.", "run_times": ["r²SCAN+rVV10 potentials and edges of a bulk crystal in our DFT code, 2 runs (3 to 12 atoms): 6 to 7 s each on 16 vCPUs (AMD EPYC, Intel Xeon).", "HSE06 band edges of a bulk crystal in our DFT code, 2 runs (3 to 12 atoms): 8 to 38 s each on 16 vCPUs (AMD EPYC, Intel Xeon).", "structure search with the learned potential PET-MAD and D3 (120 atoms): 309 s on 16 vCPUs (AMD EPYC)."]}